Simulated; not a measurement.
{"series": "Interstitial F at the dislocations of Nb", "what_changes": "the dislocation", "about": "These values are gathered from the members' own records, and the series may have further members that aren't given here. A pair of members is compared in the methods that have both. The methods disagree on it if two put it in opposite orders, each by more than any stated margin, and it's otherwise too close to tell if one is within that margin. Signs are counted likewise. A percentage is null where the mean size is within the margin. Agreement between methods doesn't show that they're right.", "quantities": [{"quantity": "the binding energy at the best place found, in eV (positive for attraction)", "methods_and_checks": ["Plane-wave PAW DFT, on periodic arrays of dislocations 1 to 4 nm apart. PBEsol relaxed the structures, or RPBE those of Fe, Co and Ni, and the other methods are single points. This kind of calculation narrowly missed its check against measurements. r²SCAN gave 9 of 13 bindings within a factor of 1.5 (median error 18%), while H in Al, N in Fe, O in Ta and Ag in Al were 36 to 70% too weak. Differences between like cases had 13 of 16 signs right, but a median error of 53%, where 50% was allowed. That covers only the hosts Al, Fe, Ni, Cu, Ag, Ta and W."], "members": [{"member": "1/2⟨111⟩ edge dislocation", "PBEsol": 0.76, "r²SCAN": 0.58, "RPBE": 0.75}, {"member": "1/2⟨111⟩ screw dislocation", "PBEsol": 0.14, "r²SCAN": 0.01, "RPBE": 0.1}, {"member": "1/2⟨111⟩ 71° mixed dislocation", "PBEsol": 0.66, "r²SCAN": 0.49, "RPBE": 0.68}], "agreement": {"margin": 0.03, "all methods": {"on_each_member's_sign": {"agree": 2, "disagree": 0, "too_close_to_tell": 1}, "on_each_pair's_order": {"agree": 3, "disagree": 0}}, "r²SCAN against PBEsol": {"on_each_member's_sign": {"agree": 2, "disagree": 0, "too_close_to_tell": 1}, "on_each_pair's_order": {"agree": 3, "disagree": 0}, "mean_difference": -0.16, "mean_absolute_difference_as_percent_of_the_mean_size": 30.8, "mean_absolute_difference_in_changes_between_members_as_percent_of_their_mean_size": 8.1}, "RPBE against PBEsol": {"on_each_member's_sign": {"agree": 3, "disagree": 0}, "on_each_pair's_order": {"agree": 3, "disagree": 0}, "mean_difference": -0.01, "mean_absolute_difference_as_percent_of_the_mean_size": 4.5, "mean_absolute_difference_in_changes_between_members_as_percent_of_their_mean_size": 9.7}}}]}